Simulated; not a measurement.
{"material": "I4/mmm Ba₂ZnN₂(110) on Cmc2₁ Zn₂PN₃(100)", "family": "junctions of semiconductors and insulators", "design": {"substrate": "Zn2PN3", "film": "Ba2ZnN2", "fit": 1}, "method": "One abrupt interface between two stoichiometric slabs in vacuum, at 0 K, with the film strained to the substrate. Indices are on the axes of each space group's standard setting. Each crystal was relaxed beforehand in r²SCAN+rVV10 in VASP. The learned potential PET-MAD ranked its faces and endings, and with D3 chose the arrangement, and but for magnetic metals and some other magnets set the film's thinning and inner displacements and each slab's far face, which DFT holds as they are. r²SCAN+rVV10 in our DFT code (PAW, 480 eV, dipole correction) relaxed up to 6 Å on each side of the interface, and the same atoms of each slab alone, for up to three pairs of endings. The values are those of the pair with the highest work of separation less the cost of its two cuts, which is the potential's less what the bare slabs gain in DFT. Band edges are those of the unstrained bulk crystals in HSE06, plus any spin–orbit shift from r²SCAN in VASP, lined up by the atoms' potentials in each slab's middle, and followed to the interface along any field there.", "check_against_measurements": {"summary": "The valence offsets were compared with published measurements on 103 pairs, whatever face was measured, and the conduction offsets on 40, many of them derived from measured gaps. They were 0.91 and 0.93 eV off (root mean square). Half of the valence offsets were within 0.38 eV, but 19 missed by over 1 eV, and the worst by 3.9 eV. Sorted afterwards, those with a face that is said to be made neutral by a partly filled plane, or with a warning of a field, did no better than predicting no change, and those with a gap of over 6 eV were about 1.2 eV off. The work and the dipole are unchecked. About a fifth of the library was added after this comparison: most of its magnets, ordered alloys and semimetals, every crystal of over 24 atoms, and those with Pr, Nd or a noble gas.", "properties": {"valence offset": {"bar": "missed, with a mean error in a change of 0.92 eV, against a bar of 0.35 and 1.76 for predicting no change", "least_change_taken_as_resolved": "0.95 eV"}, "conduction offset": {"bar": "missed, with a mean error in a change of 0.70 eV, against a bar of 0.35 and 1.42 for predicting no change", "least_change_taken_as_resolved": "0.95 eV"}}}, "known_limit": "Our DFT code often warns that a k-mesh, which is shifted off Γ, lacks the crystal's symmetry. For 107 bulk crystals with that warning, the HSE06 gaps were within 0.1 eV of VASP's. Its effect on the slabs is untested.", "warnings": ["Nothing tests how far the two crystals would react in time, or whether this interface could be grown. Other faces, endings or oxygen contents can give very different values."], "substrate": {"formula": "Zn2PN3", "space_group": "Cmc2_1", "lattice_lengths_A": [9.309, 5.438, 4.92], "face": "(100)", "cells_in_the_ending": 1, "outer_planes_before_relaxing": "Zn₂N₂, P₂N₂ at 1.5 Å, Zn₂N₂ at 3.0 Å", "on_the_relaxed_bare_face": "each element's outermost atom lies at a depth of 0.0 Å for N, 0.1 Å for Zn and 1.3 Å for P", "hse06_gap_eV": 4.21, "r2scan_rvv10_gap_without_spin_orbit_coupling_eV": 3.13, "spin_orbit_coupling_included": true, "bare_ionisation_energy_eV": 6.09, "bare_electron_affinity_eV": 1.88}, "film": {"formula": "Ba2ZnN2", "space_group": "I4/mmm", "lattice_lengths_A": [4.146, 4.146, 12.914], "face": "(110)", "cells_in_the_ending": 1, "outer_planes_before_relaxing": "Ba₂ZnN₂, Ba₂ZnN₂ at 2.9 Å", "on_the_relaxed_bare_face": "each element's outermost atom lies at a depth of 0.0 Å for Ba, 0.0 Å for Zn and 0.1 Å for N", "note": "The lattice lengths are the unstrained crystal's, and the bare levels the strained film's.", "hse06_gap_eV": 1.18, "r2scan_rvv10_gap_without_spin_orbit_coupling_eV": 0.67, "spin_orbit_coupling_included": true, "bare_ionisation_energy_eV": 3.46, "bare_electron_affinity_eV": 2.27}, "fit": "2 cells of Ba₂ZnN₂(110) on 3 of Zn₂PN₃(100), with [1-1-1] along [01-1], in 80.3 Å² and 224 atoms; the film is strained by +4.2% and +1.7% in the plane and −2.3% along its normal", "values": {"valence_offset_eV": 0.82, "conduction_offset_eV": -2.21, "work_of_separation_J_per_m2": 1.36, "shortest_distance_across_A": 1.99, "interface_dipole_eV": -1.81, "alignment": "straddling (type I), with the lower conduction edge in Ba₂ZnN₂ and the higher valence edge in Ba₂ZnN₂"}, "standard_errors": {}, "definitions": {"valence_offset_eV": "The film's valence edge less the substrate's.", "conduction_offset_eV": "The film's conduction edge less the substrate's.", "work_of_separation_J_per_m2": "The energy to part the interface into two relaxed slabs, with the film still strained.", "shortest_distance_across_A": "The shortest distance between an atom of the substrate and one of the film.", "interface_dipole_eV": "How far joining raises the film's levels against the substrate's, from where a common vacuum level puts them."}, "search": ["the learned potential PET-MAD, with D3's dispersion, relaxed 32 placings, and has a work of separation of 1.41 J/m² for this one", "Zn₂PN₃ ends, before relaxing and in one cell of its face, in Zn₂N₂, P₂N₂ at 1.5 Å, Zn₂N₂ at 3.0 Å", "Ba₂ZnN₂ ends, before relaxing and in one cell of its face, in Ba₂ZnN₂, Ba₂ZnN₂ at 2.9 Å"], "other_endings": [], "bonding": "shortest distance across 1.99 Å (N–Zn, the film's atom first); contacts within 1.17 times their covalent radii and 0.7 Å of both atoms' shortest: N–Zn 5.0 per nm² at 1.99–2.11 Å, Zn–N 1.2 per nm² at 2.25 Å, Ba–N 6.2 per nm² at 2.64–3.06 Å, Zn–Zn 3.7 per nm² at 2.64–2.68 Å, Ba–Zn 2.5 per nm² at 3.01–3.55 Å", "structure": {"cell_A": [[4.92, 5.438, 0.0], [-9.84, 5.438, 0.0], [0.0, 0.0, 53.76]], "symbols": "Zn Zn N N P P N N N N Zn Zn Zn Zn N N P P N N N N Zn Zn Zn Zn N N P P N N N N Zn Zn Zn Zn N N P P N N N N Zn Zn Zn Zn N N P P N N N N Zn Zn Zn Zn N N P P N N N N Zn Zn Zn Zn N N P P N N N N Zn Zn Zn Zn N N P P N N N N Zn Zn Zn Zn N N P P N N N N Zn Zn Zn Zn N N P P N N N N Zn Zn Zn Zn N N P P N N N N Zn Zn Zn Zn N N P P N N N N Zn Zn Ba Ba Zn N N Ba Ba Zn N N Ba Ba Zn N N Ba Ba Zn N N Ba Ba Zn N N Ba Ba Zn N N Ba Ba Zn N N Ba Ba Zn N N Ba Ba Zn N N Ba Ba Zn N N Ba Ba Zn N N Ba Ba Zn N N Ba Ba Zn N N Ba Ba Zn N N Ba Ba Zn N N Ba Ba Zn N N", "substrate_atoms": 144, "positions_from_the_learned_potential_A": [[-2.37, 8.92, 7.43], [0.09, 7.39, 7.43], [-5.39, 3.79, 7.34], [-2.93, 7.08, 7.34], [-2.53, 6.32, 8.69], [-4.99, 4.56, 8.69], [-0.81, 6.09, 8.71], [-8.19, 4.79, 8.71], [-2.92, 7.09, 10.07], [-5.38, 3.79, 10.07], [0.0, 7.29, 10.29], [-2.45, 9.02, 10.29], [-2.46, 6.3, 11.84], [-4.92, 4.57, 11.84], [-0.47, 6.5, 12.05], [-7.85, 4.37, 12.05], [-2.52, 9.02, 13.39], [-0.06, 7.29, 13.39], [-5.74, 3.36, 13.39], [-3.28, 7.51, 13.39], [-7.85, 4.37, 14.73], [-0.47, 6.5, 14.73], [-4.92, 4.57, 14.92], [-2.46, 6.3, 14.92], [-2.46, 9.02, 16.51], [-0.0, 7.29, 16.51], [-5.39, 3.79, 16.7], [-2.93, 7.09, 16.7], [-2.52, 6.31, 18.05], [-4.98, 4.57, 18.05], [-0.82, 6.08, 18.05], [-8.2, 4.79, 18.05], [-2.93, 7.09, 19.39], [-5.41, 3.76, 19.36], [0.0, 7.27, 19.6], [-2.48, 9.02, 19.6], [-2.44, 6.26, 21.16], [-4.9, 4.56, 21.07], [-0.46, 6.5, 21.37], [-7.89, 4.38, 21.38], [-2.55, 8.96, 22.69], [-0.07, 7.26, 22.75], [-5.76, 3.36, 22.64], [-3.3, 7.45, 22.64], [-2.99, 9.59, 24.1], [-0.6, 6.61, 24.1], [-4.8, 4.7, 23.71], [-2.64, 6.36, 24.39], [2.55, 3.49, 7.43], [-4.83, 7.39, 7.43], [-5.39, 9.23, 7.34], [-7.85, 7.08, 7.34], [-7.45, 6.32, 8.69], [-4.99, 10.0, 8.69], [-5.73, 6.09, 8.71], [1.65, 4.79, 8.71], [-7.84, 7.09, 10.07], [-5.38, 9.23, 10.07], [-4.91, 7.29, 10.29], [2.47, 3.58, 10.29], [-7.38, 6.3, 11.84], [-4.92, 10.01, 11.84], [-5.39, 6.5, 12.05], [1.99, 4.37, 12.05], [2.4, 3.59, 13.39], [-4.98, 7.29, 13.39], [-5.74, 8.8, 13.39], [1.64, 2.08, 13.39], [1.99, 4.37, 14.73], [-5.39, 6.5, 14.73], [-4.92, 10.01, 14.92], [-7.38, 6.3, 14.92], [2.46, 3.58, 16.51], [-4.92, 7.29, 16.51], [-5.39, 9.22, 16.7], [-7.85, 7.09, 16.7], [-7.44, 6.31, 18.05], [-4.98, 10.01, 18.05], [-5.74, 6.08, 18.05], [1.64, 4.79, 18.05], [-7.85, 7.09, 19.39], [-5.41, 9.2, 19.36], [-4.93, 7.28, 19.57], [2.42, 3.6, 19.62], [-7.41, 6.33, 21.21], [-4.95, 10.06, 21.04], [-5.42, 6.48, 21.31], [2.0, 4.45, 21.38], [2.38, 3.63, 22.74], [-5.02, 7.28, 22.65], [-5.74, 8.8, 22.64], [1.65, 2.15, 22.63], [2.08, 4.36, 24.15], [-5.42, 6.51, 24.0], [-4.74, 10.23, 23.57], [-7.01, 5.68, 24.77], [-2.37, 3.49, 7.43], [0.09, 1.95, 7.43], [-0.47, 3.79, 7.34], [-2.93, 1.64, 7.34], [2.39, 6.32, 8.69], [-0.07, 4.56, 8.69], [-0.81, 0.65, 8.71], [-3.27, 4.79, 8.71], [-2.92, 1.65, 10.07], [-0.46, 3.79, 10.07], [0.0, 1.85, 10.29], [-2.45, 3.58, 10.29], [2.46, 6.3, 11.84], [-0.0, 4.57, 11.84], [-0.47, 1.07, 12.05], [-2.93, 4.37, 12.05], [-2.52, 3.59, 13.39], [-0.06, 1.85, 13.39], [-0.82, 3.36, 13.39], [-3.28, 2.08, 13.39], [-2.93, 4.37, 14.73], [-0.47, 1.07, 14.73], [-0.0, 4.57, 14.92], [2.46, 6.3, 14.92], [-2.46, 3.58, 16.51], [-0.0, 1.85, 16.51], [-0.47, 3.79, 16.7], [-2.93, 1.65, 16.7], [2.4, 6.31, 18.05], [-0.06, 4.57, 18.05], [-0.82, 0.64, 18.05], [-3.28, 4.79, 18.05], [-2.93, 1.66, 19.39], [-0.46, 3.79, 19.4], [-0.0, 1.87, 19.58], [-2.45, 3.57, 19.59], [2.45, 6.37, 21.22], [0.0, 4.57, 21.21], [-0.47, 1.11, 21.35], [-2.93, 4.33, 21.36], [-2.5, 3.57, 22.74], [-0.01, 1.92, 22.69], [-0.81, 3.41, 22.77], [-3.27, 2.05, 22.79], [-2.96, 4.38, 24.05], [-0.32, 1.1, 24.04], [0.16, 4.87, 24.53], [2.73, 6.27, 24.54], [-7.65, 5.02, 46.42], [-3.57, 6.74, 46.42], [-6.85, 8.6, 46.41], [-5.23, 9.47, 46.28], [-1.09, 7.73, 46.28], [-1.4, 7.76, 43.58], [-4.9, 9.43, 43.58], [-5.62, 5.88, 43.68], [-3.96, 6.69, 43.68], [-7.27, 5.08, 43.69], [-7.56, 5.05, 40.73], [-3.66, 6.7, 40.73], [-6.84, 8.6, 40.73], [-5.22, 9.47, 40.73], [-1.09, 7.75, 40.73], [-1.41, 7.77, 37.87], [-4.89, 9.42, 37.87], [-5.61, 5.88, 37.87], [-3.99, 6.75, 37.86], [-7.24, 5.03, 37.87], [-7.56, 5.05, 35.0], [-3.66, 6.7, 35.0], [-6.84, 8.6, 35.0], [-5.22, 9.47, 35.0], [-1.09, 7.75, 35.0], [-1.41, 7.77, 32.14], [-4.89, 9.42, 32.14], [-5.61, 5.88, 32.14], [-3.99, 6.75, 32.14], [-7.24, 5.03, 32.14], [-7.51, 5.13, 29.24], [-3.57, 6.76, 29.26], [-6.91, 8.57, 29.18], [-5.22, 9.33, 28.98], [-1.13, 7.82, 29.26], [-1.16, 8.01, 26.44], [-5.12, 9.27, 26.38], [-5.02, 6.15, 26.36], [-3.27, 6.73, 26.33], [-6.8, 5.74, 26.7], [-0.27, 5.02, 46.42], [-1.11, 1.3, 46.42], [-4.39, 3.16, 46.41], [-2.77, 4.03, 46.28], [1.37, 2.3, 46.28], [1.06, 2.33, 43.58], [-2.44, 3.99, 43.58], [1.76, 5.88, 43.68], [-1.5, 1.26, 43.68], [0.11, 5.08, 43.69], [-0.18, 5.05, 40.73], [-1.2, 1.26, 40.73], [-4.38, 3.17, 40.73], [-2.76, 4.03, 40.73], [1.37, 2.31, 40.73], [1.05, 2.34, 37.87], [-2.43, 3.98, 37.87], [1.77, 5.88, 37.87], [-1.53, 1.31, 37.86], [0.14, 5.03, 37.87], [-0.18, 5.05, 35.0], [-1.2, 1.26, 35.0], [-4.38, 3.17, 35.0], [-2.76, 4.03, 35.0], [1.37, 2.31, 35.0], [1.05, 2.34, 32.14], [-2.43, 3.98, 32.14], [1.77, 5.88, 32.14], [-1.53, 1.31, 32.14], [0.14, 5.03, 32.14], [-0.23, 4.98, 29.36], [-1.2, 1.25, 29.29], [-4.4, 3.17, 29.37], [-2.77, 4.0, 29.39], [1.27, 2.35, 29.3], [0.9, 2.24, 26.26], [-2.42, 3.9, 26.59], [1.53, 5.65, 26.75], [-1.86, 1.14, 26.57], [-0.02, 4.69, 26.57]], "relaxed_positions_A": [[-2.37, 8.92, 7.43], [0.09, 7.39, 7.43], [-5.39, 3.79, 7.34], [-2.93, 7.08, 7.34], [-2.53, 6.32, 8.69], [-4.99, 4.56, 8.69], [-0.81, 6.09, 8.71], [-8.19, 4.79, 8.71], [-2.92, 7.09, 10.07], [-5.38, 3.79, 10.07], [0.0, 7.29, 10.29], [-2.45, 9.02, 10.29], [-2.46, 6.3, 11.84], [-4.92, 4.57, 11.84], [-0.47, 6.5, 12.05], [-7.85, 4.37, 12.05], [-2.52, 9.02, 13.39], [-0.06, 7.29, 13.39], [-5.74, 3.36, 13.39], [-3.28, 7.51, 13.39], [-7.85, 4.37, 14.73], [-0.47, 6.5, 14.73], [-4.92, 4.57, 14.92], [-2.46, 6.3, 14.92], [-2.46, 9.02, 16.51], [-0.0, 7.29, 16.51], [-5.39, 3.79, 16.7], [-2.93, 7.09, 16.7], [-2.52, 6.31, 18.05], [-4.98, 4.57, 18.05], [-0.82, 6.08, 18.05], [-8.2, 4.79, 18.05], [-2.92, 7.08, 19.4], [-5.4, 3.76, 19.37], [0.01, 7.27, 19.6], [-2.47, 9.02, 19.59], [-2.42, 6.26, 21.17], [-4.88, 4.57, 21.07], [-0.44, 6.49, 21.38], [-7.87, 4.38, 21.38], [-2.51, 8.96, 22.69], [-0.05, 7.26, 22.76], [-5.73, 3.36, 22.63], [-3.27, 7.46, 22.65], [-2.91, 9.62, 24.12], [-0.55, 6.61, 24.13], [-4.8, 4.71, 23.73], [-2.57, 6.32, 24.39], [2.55, 3.49, 7.43], [-4.83, 7.39, 7.43], [-5.39, 9.23, 7.34], [-7.85, 7.08, 7.34], [-7.45, 6.32, 8.69], [-4.99, 10.0, 8.69], [-5.73, 6.09, 8.71], [1.65, 4.79, 8.71], [-7.84, 7.09, 10.07], [-5.38, 9.23, 10.07], [-4.91, 7.29, 10.29], [2.47, 3.58, 10.29], [-7.38, 6.3, 11.84], [-4.92, 10.01, 11.84], [-5.39, 6.5, 12.05], [1.99, 4.37, 12.05], [2.4, 3.59, 13.39], [-4.98, 7.29, 13.39], [-5.74, 8.8, 13.39], [1.64, 2.08, 13.39], [1.99, 4.37, 14.73], [-5.39, 6.5, 14.73], [-4.92, 10.01, 14.92], [-7.38, 6.3, 14.92], [2.46, 3.58, 16.51], [-4.92, 7.29, 16.51], [-5.39, 9.22, 16.7], [-7.85, 7.09, 16.7], [-7.44, 6.31, 18.05], [-4.98, 10.01, 18.05], [-5.74, 6.08, 18.05], [1.64, 4.79, 18.05], [-7.84, 7.09, 19.4], [-5.41, 9.21, 19.38], [-4.92, 7.28, 19.56], [2.43, 3.59, 19.62], [-7.38, 6.33, 21.21], [-4.93, 10.06, 21.05], [-5.39, 6.49, 21.32], [2.01, 4.41, 21.4], [2.4, 3.61, 22.76], [-4.97, 7.29, 22.66], [-5.72, 8.8, 22.66], [1.67, 2.11, 22.69], [2.08, 4.34, 24.17], [-5.38, 6.53, 24.01], [-4.68, 10.2, 23.6], [-7.14, 5.92, 24.64], [-2.37, 3.49, 7.43], [0.09, 1.95, 7.43], [-0.47, 3.79, 7.34], [-2.93, 1.64, 7.34], [2.39, 6.32, 8.69], [-0.07, 4.56, 8.69], [-0.81, 0.65, 8.71], [-3.27, 4.79, 8.71], [-2.92, 1.65, 10.07], [-0.46, 3.79, 10.07], [0.0, 1.85, 10.29], [-2.45, 3.58, 10.29], [2.46, 6.3, 11.84], [-0.0, 4.57, 11.84], [-0.47, 1.07, 12.05], [-2.93, 4.37, 12.05], [-2.52, 3.59, 13.39], [-0.06, 1.85, 13.39], [-0.82, 3.36, 13.39], [-3.28, 2.08, 13.39], [-2.93, 4.37, 14.73], [-0.47, 1.07, 14.73], [-0.0, 4.57, 14.92], [2.46, 6.3, 14.92], [-2.46, 3.58, 16.51], [-0.0, 1.85, 16.51], [-0.47, 3.79, 16.7], [-2.93, 1.65, 16.7], [2.4, 6.31, 18.05], [-0.06, 4.57, 18.05], [-0.82, 0.64, 18.05], [-3.28, 4.79, 18.05], [-2.92, 1.65, 19.4], [-0.45, 3.8, 19.4], [0.01, 1.87, 19.57], [-2.43, 3.56, 19.57], [2.46, 6.33, 21.22], [0.02, 4.56, 21.22], [-0.45, 1.11, 21.36], [-2.91, 4.32, 21.35], [-2.49, 3.56, 22.73], [-0.0, 1.9, 22.71], [-0.79, 3.39, 22.78], [-3.25, 2.03, 22.79], [-2.95, 4.38, 24.03], [-0.35, 1.07, 24.05], [0.1, 4.78, 24.48], [2.65, 6.31, 24.47], [-7.81, 5.13, 46.4], [-3.74, 6.85, 46.4], [-7.01, 8.71, 46.39], [-5.39, 9.58, 46.26], [-1.25, 7.84, 46.26], [-1.56, 7.87, 43.56], [-5.06, 9.54, 43.56], [-5.78, 5.99, 43.66], [-4.12, 6.8, 43.66], [-7.44, 5.19, 43.67], [-7.72, 5.16, 40.71], [-3.82, 6.81, 40.71], [-7.0, 8.71, 40.71], [-5.38, 9.58, 40.71], [-1.25, 7.86, 40.71], [-1.57, 7.88, 37.85], [-5.05, 9.53, 37.85], [-5.77, 5.99, 37.85], [-4.15, 6.86, 37.84], [-7.4, 5.14, 37.85], [-7.72, 5.16, 34.98], [-3.82, 6.81, 34.98], [-7.0, 8.71, 34.98], [-5.38, 9.58, 34.98], [-1.25, 7.86, 34.98], [-1.57, 7.88, 32.12], [-5.05, 9.53, 32.12], [-5.77, 5.99, 32.12], [-4.15, 6.86, 32.12], [-7.4, 5.14, 32.12], [-7.67, 5.22, 29.16], [-3.76, 6.86, 29.16], [-7.08, 8.66, 29.22], [-5.42, 9.45, 29.01], [-1.31, 7.98, 29.23], [-1.34, 8.23, 26.34], [-5.68, 9.35, 26.31], [-5.05, 6.28, 26.22], [-3.25, 6.67, 26.32], [-6.89, 6.12, 26.6], [-0.43, 5.13, 46.4], [-1.28, 1.41, 46.4], [-4.55, 3.27, 46.39], [-2.93, 4.14, 46.26], [1.21, 2.4, 46.26], [0.9, 2.43, 43.56], [-2.6, 4.1, 43.56], [1.6, 5.99, 43.66], [-1.66, 1.36, 43.66], [-0.06, 5.19, 43.67], [-0.34, 5.16, 40.71], [-1.36, 1.37, 40.71], [-4.54, 3.27, 40.71], [-2.92, 4.14, 40.71], [1.21, 2.42, 40.71], [0.89, 2.44, 37.85], [-2.59, 4.09, 37.85], [1.61, 5.99, 37.85], [-1.69, 1.42, 37.84], [-0.02, 5.14, 37.85], [-0.34, 5.16, 34.98], [-1.36, 1.37, 34.98], [-4.54, 3.27, 34.98], [-2.92, 4.14, 34.98], [1.21, 2.42, 34.98], [0.89, 2.44, 32.12], [-2.59, 4.09, 32.12], [1.61, 5.99, 32.12], [-1.69, 1.42, 32.12], [-0.02, 5.14, 32.12], [-0.39, 5.11, 29.31], [-1.41, 1.33, 29.32], [-4.56, 3.29, 29.35], [-2.91, 4.06, 29.39], [1.1, 2.43, 29.34], [0.69, 2.18, 26.39], [-2.58, 3.91, 26.6], [1.33, 5.72, 26.68], [-2.01, 1.13, 26.55], [-0.14, 4.65, 26.54]], "largest_force_eV_per_A": 0.065}, "notes_on_the_results": {"warnings": ["In the slab of Ba₂ZnN₂, the elements' potentials have shifted from the bulk's by amounts that differ by 0.36 eV, and their mean places its edges."]}, "run_times": ["structure search with the learned potential PET-MAD and D3 (224 atoms): 722 s on 16 vCPUs (AMD EPYC).", "r²SCAN+rVV10 potentials and edges of a bulk crystal in our DFT code, 2 runs (5 to 12 atoms): 5 s each on 16 vCPUs (AMD EPYC).", "HSE06 band edges of a bulk crystal in our DFT code, 2 runs (5 to 12 atoms): 9 s each on 16 vCPUs (AMD EPYC, Intel Xeon).", "r²SCAN+rVV10 relaxation of a slab in our DFT code, 3 runs (80 to 224 atoms): 93 to 2,490 s each on 16 vCPUs (Intel Xeon).", "r²SCAN+rVV10 single point of a slab in our DFT code, 3 runs (80 to 224 atoms): 39 to 318 s each on 16 vCPUs (AMD EPYC, Intel Xeon)."]}